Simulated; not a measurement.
{"material": "R-3m RbYS₂(0001) on R-3m Bi₂Se₃(0001)", "family": "junctions of semiconductors and insulators", "design": {"substrate": "Bi2Se3", "film": "RbYS2", "fit": 1}, "method": "One abrupt interface between two stoichiometric slabs in vacuum, at 0 K, with the film strained to the substrate. Indices are on the axes of each space group's standard setting. Each crystal was relaxed beforehand in r²SCAN+rVV10 in VASP. The learned potential PET-MAD ranked its faces and endings, and with D3 chose the arrangement, and but for magnetic metals and some other magnets set the film's thinning and inner displacements and each slab's far face, which DFT holds as they are. r²SCAN+rVV10 in our DFT code (PAW, 480 eV, dipole correction) relaxed up to 6 Å on each side of the interface, and the same atoms of each slab alone, for up to three pairs of endings. The values are those of the pair with the highest work of separation less the cost of its two cuts, which is the potential's less what the bare slabs gain in DFT. Band edges are those of the unstrained bulk crystals in HSE06, plus any spin–orbit shift, lined up by the atoms' potentials in each slab's middle, and followed to the interface along any field there. The spin–orbit shifts of Bi₂Se₃ are HSE06's own, on that build. They're how far the whole zone's edges move, against the mean potential, when the coupling is turned on. The spin–orbit shifts of RbYS₂ are from r²SCAN in VASP. For RbYS₂, VASP's first run ended with a residual of over 0.02 in its density, so the shifts are a second's, which left the kinetic energy's density unmixed.", "check_against_measurements": {"summary": "The valence offsets were compared with published measurements on 103 pairs, whatever face was measured, and the conduction offsets on 40, many of them derived from measured gaps. They were 0.91 and 0.93 eV off (root mean square). Half of the valence offsets were within 0.38 eV, but 19 missed by over 1 eV, and the worst by 3.9 eV. Sorted afterwards, those with a face that is said to be made neutral by a partly filled plane, or with a warning of a field, did no better than predicting no change, and those with a gap of over 6 eV were about 1.2 eV off. The work and the dipole are unchecked. About a fifth of the library was added after this comparison: most of its magnets, ordered alloys and semimetals, every crystal of over 24 atoms, and those with Pr, Nd or a noble gas.", "properties": {"valence offset": {"bar": "missed, with a mean error in a change of 0.92 eV, against a bar of 0.35 and 1.76 for predicting no change", "least_change_taken_as_resolved": "0.95 eV"}, "conduction offset": {"bar": "missed, with a mean error in a change of 0.70 eV, against a bar of 0.35 and 1.42 for predicting no change", "least_change_taken_as_resolved": "0.95 eV"}}}, "known_limit": "Our DFT code often warns that a k-mesh, which is shifted off Γ, lacks the crystal's symmetry. For 107 bulk crystals with that warning, the HSE06 gaps were within 0.1 eV of VASP's. Its effect on the slabs is untested.", "warnings": ["Nothing tests how far the two crystals would react in time, or whether this interface could be grown. Other faces, endings or oxygen contents can give very different values."], "caution": "Some of these results are doubtful; see the notes after them.", "substrate": {"formula": "Bi2Se3", "space_group": "R-3m", "lattice_lengths_A": [4.148, 4.148, 29.205], "face": "(0001)", "cells_in_the_ending": 1, "outer_planes_before_relaxing": "Se, Bi at 1.6 Å", "on_the_relaxed_bare_face": "each element's outermost atom lies at a depth of 0.0 Å for Se and 1.6 Å for Bi", "hse06_gap_eV": null, "r2scan_rvv10_gap_without_spin_orbit_coupling_eV": 0.57, "spin_orbit_coupling_included": true, "bare_ionisation_energy_eV": null, "bare_electron_affinity_eV": null}, "film": {"formula": "RbYS2", "space_group": "R-3m", "lattice_lengths_A": [4.047, 4.047, 22.85], "face": "(0001)", "cells_in_the_ending": 2, "outer_planes_before_relaxing": "Rb, S₂ at 2.3 Å", "on_the_relaxed_bare_face": "each element's outermost atom lies at a depth of 0.0 Å for Rb, 2.0 Å for S and 3.4 Å for Y", "note": "The lattice lengths are the unstrained crystal's, and the bare levels the strained film's.", "hse06_gap_eV": 3.23, "r2scan_rvv10_gap_without_spin_orbit_coupling_eV": 2.65, "spin_orbit_coupling_included": true, "bare_ionisation_energy_eV": 2.44, "bare_electron_affinity_eV": -0.79}, "fit": "2 cells of RbYS₂(0001) on 2 of Bi₂Se₃(0001), with [11-20] along [1-210], in 29.8 Å² and 54 atoms; the film is strained by +2.5% and +2.5% in the plane and −1.6% along its normal", "values": {"valence_offset_eV": null, "conduction_offset_eV": null, "work_of_separation_J_per_m2": 0.29, "shortest_distance_across_A": 3.66, "interface_dipole_eV": null, "alignment": null}, "standard_errors": {"valence_offset_eV": null, "conduction_offset_eV": null, "interface_dipole_eV": null}, "definitions": {"valence_offset_eV": "The film's valence edge less the substrate's.", "conduction_offset_eV": "The film's conduction edge less the substrate's.", "work_of_separation_J_per_m2": "The energy to part the interface into two relaxed slabs, with the film still strained.", "shortest_distance_across_A": "The shortest distance between an atom of the substrate and one of the film.", "interface_dipole_eV": "How far joining raises the film's levels against the substrate's, from where a common vacuum level puts them.", "standard_errors": "Rough allowances for tied endings, a field in a slab, charge in r²SCAN's bands or a semimetal's gap on the k-mesh. They aren't statistical, and leave out the method's own error."}, "search": ["the learned potential PET-MAD, with D3's dispersion, relaxed 32 placings, and has a work of separation of 0.52 J/m² for this one", "Bi₂Se₃ ends, before relaxing and in one cell of its face, in Se, Bi at 1.6 Å", "RbYS₂(0001) is made neutral by a partly filled outer plane, and ends, before relaxing and in 2 cells of its face, in Rb, S₂ at 2.3 Å"], "other_endings": [], "bonding": "shortest distance across 3.66 Å (Rb–Se, the film's atom first); contacts within 1.17 times their covalent radii and 0.7 Å of both atoms' shortest: Rb–Se 10.1 per nm² at 3.66–3.73 Å", "structure": {"cell_A": [[4.148, 0.0, 0.0], [0.0, 7.184, 0.0], [0.0, 0.0, 64.8]], "symbols": "Se Bi Se Bi Se Se Bi Se Bi Se Se Bi Se Bi Se Se Bi Se Bi Se Se Bi Se Bi Se Se Bi Se Bi Se Rb S S Y Y S S Rb Rb S S Y Y S S Rb Rb S S Y Y S S Rb", "substrate_atoms": 30, "positions_from_the_learned_potential_A": [[2.08, 3.6, 6.84], [2.08, 1.2, 8.38], [0.01, 2.4, 10.31], [4.15, 0.0, 12.23], [2.07, 1.2, 13.79], [4.15, 2.39, 16.54], [4.15, 0.0, 18.1], [2.07, 1.2, 20.03], [4.15, 2.39, 21.97], [0.0, 0.0, 23.53], [2.07, 1.2, 26.27], [4.15, 2.39, 27.83], [4.14, 0.01, 29.79], [2.06, 1.17, 31.68], [4.14, 2.39, 33.23], [0.01, 0.01, 6.84], [0.01, 4.8, 8.38], [2.08, 5.99, 10.31], [2.07, 3.59, 12.23], [0.0, 4.79, 13.79], [2.07, 5.99, 16.54], [2.07, 3.59, 18.1], [4.15, 4.79, 20.03], [2.07, 5.99, 21.97], [2.07, 3.59, 23.53], [4.15, 4.79, 26.27], [2.07, 5.99, 27.83], [2.07, 3.58, 29.79], [4.13, 4.79, 31.68], [2.07, 5.97, 33.25], [2.06, 3.46, 57.96], [2.07, 1.12, 55.91], [4.14, 4.68, 55.95], [2.06, 5.91, 54.53], [4.14, 2.27, 54.48], [2.06, 3.52, 53.06], [4.14, 7.07, 53.06], [4.14, 4.69, 50.77], [2.07, 1.1, 50.77], [4.14, 2.3, 48.46], [2.07, 5.89, 48.46], [4.14, 7.09, 47.02], [2.07, 3.5, 47.02], [4.14, 4.69, 45.59], [2.07, 1.1, 45.59], [2.07, 5.89, 43.28], [4.14, 2.3, 43.28], [2.06, 3.48, 41.08], [4.14, 7.11, 41.07], [2.06, 1.08, 39.54], [4.14, 4.71, 39.6], [2.06, 5.87, 38.22], [4.14, 2.32, 38.18], [2.06, 3.51, 36.01]], "relaxed_positions_A": [[2.08, 3.6, 6.84], [2.08, 1.2, 8.38], [0.01, 2.4, 10.31], [4.15, 0.0, 12.23], [2.07, 1.2, 13.79], [4.15, 2.39, 16.54], [4.15, 0.0, 18.1], [2.07, 1.2, 20.03], [4.15, 2.39, 21.97], [0.0, 0.0, 23.53], [2.07, 1.2, 26.27], [4.15, 2.39, 27.83], [4.15, 0.01, 29.8], [2.07, 1.18, 31.67], [4.15, 2.4, 33.24], [0.01, 0.01, 6.84], [0.01, 4.8, 8.38], [2.08, 5.99, 10.31], [2.07, 3.59, 12.23], [0.0, 4.79, 13.79], [2.07, 5.99, 16.54], [2.07, 3.59, 18.1], [4.15, 4.79, 20.03], [2.07, 5.99, 21.97], [2.07, 3.59, 23.53], [4.15, 4.79, 26.27], [2.07, 5.99, 27.83], [2.07, 3.59, 29.78], [4.15, 4.79, 31.7], [2.07, 5.99, 33.26], [2.06, 3.46, 57.99], [2.07, 1.12, 55.94], [4.14, 4.68, 55.98], [2.06, 5.91, 54.56], [4.14, 2.27, 54.51], [2.06, 3.52, 53.09], [4.14, 7.07, 53.09], [4.14, 4.7, 50.8], [2.07, 1.1, 50.8], [4.14, 2.3, 48.49], [2.07, 5.89, 48.49], [4.14, 7.09, 47.06], [2.07, 3.5, 47.06], [4.14, 4.69, 45.62], [2.07, 1.1, 45.62], [2.07, 5.89, 43.31], [4.14, 2.3, 43.31], [2.07, 3.48, 41.02], [4.14, 7.11, 41.01], [2.07, 1.08, 39.53], [4.14, 4.71, 39.59], [2.07, 5.87, 38.18], [4.14, 2.32, 38.15], [2.07, 3.52, 36.05]], "largest_force_eV_per_A": 0.015}, "notes_on_the_results": {"warnings": ["Over the whole zone, and with spin–orbit coupling, HSE06 leaves Bi₂Se₃ next to no gap, so it has no band edges to line up.", "In the slab of RbYS₂, the elements' potentials have shifted from the bulk's by amounts that differ by 0.30 eV, and their mean places its edges.", "RbYS₂'s bare levels, and so the dipole, are those of its partly filled plane, and may be far from a real surface's. So may the line-up, where the crystals hardly bond."], "why_null": "Values of hse06_gap_eV, bare_ionisation_energy_eV, bare_electron_affinity_eV, valence_offset_eV, conduction_offset_eV, alignment and interface_dipole_eV that aren't known to be sound are left out."}, "run_times": ["structure search with the learned potential PET-MAD and D3 (54 atoms): 107 s on 16 vCPUs (AMD EPYC).", "r²SCAN+rVV10 potentials and edges of a bulk crystal in our DFT code, 2 runs (4 to 5 atoms): 6 to 10 s each on 16 vCPUs (Intel Xeon).", "HSE06 band edges of a bulk crystal in our DFT code, 2 runs (4 to 5 atoms): 7 to 9 s each on 16 vCPUs (AMD EPYC).", "r²SCAN+rVV10 relaxation of a slab in our DFT code, 3 runs (24 to 54 atoms): 45 to 303 s each on 16 vCPUs (Intel Xeon).", "r²SCAN+rVV10 single point of a slab in our DFT code, 3 runs (24 to 54 atoms): 22 to 214 s each on 16 vCPUs (Intel Xeon).", "HSE06 band edges of Bi₂Se₃, at listed points and over the zone, in our DFT code (5 atoms): 15 s on 16 vCPUs (AMD EPYC).", "HSE06 band edges of Bi₂Se₃ over the zone, without and with spin–orbit coupling, each started from r²SCAN, in our DFT code (5 atoms): 351 s on 16 vCPUs (Intel Xeon).", "HSE06 band edges of RbYS₂, at listed points and over the zone, in our DFT code (4 atoms): 12 s on 16 vCPUs (AMD EPYC)."]}